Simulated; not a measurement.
{"material": "P3₁21 GeO₂(10-10) on P3₁21 AlPO₄(10-10)", "family": "junctions of semiconductors and insulators", "design": {"substrate": "AlPO4", "film": "GeO2 P3_121", "fit": 1}, "method": "One abrupt interface between two stoichiometric slabs in vacuum, at 0 K, with the film strained to the substrate. Indices are on the axes of each space group's standard setting. Each crystal was relaxed beforehand in r²SCAN+rVV10 in VASP. The learned potential PET-MAD ranked its faces and endings, and with D3 chose the arrangement, and but for magnetic metals and some other magnets set the film's thinning and inner displacements and each slab's far face, which DFT holds as they are. r²SCAN+rVV10 in our DFT code (PAW, 480 eV, dipole correction) relaxed up to 6 Å on each side of the interface, and the same atoms of each slab alone, for up to three pairs of endings. The values are those of the pair with the highest work of separation less the cost of its two cuts, which is the potential's less what the bare slabs gain in DFT. That pair's bare substrate is then looked up in a table, made once beforehand, of the slabs that this library's calculations relaxed for the same cut of that face. The lowest in the same cell and on the same k-mesh is taken, unless one on another mesh, or in a smaller cell that tiles this one, is clearly lower. Any with more paired anions is passed over. The table's slab is run as it stands, in this cell and on this k-mesh, and here it's 0.32 J/m² lower than the search's own. So the work of separation, the substrate's bare levels and the dipole are that slab's. The bare film is the search's own, and may not be its lowest. The field that carries the joined cell's band edges to the interface is still fitted with the search's own slab. Band edges are those of the unstrained bulk crystals in HSE06, plus any spin–orbit shift, lined up by the atoms' potentials in each slab's middle, and followed to the interface along any field there. The spin–orbit shifts of GeO₂ are from r²SCAN in VASP.", "check_against_measurements": {"summary": "The valence offsets were compared with published measurements on 103 pairs, whatever face was measured, and the conduction offsets on 40, many of them derived from measured gaps. They were 0.91 and 0.93 eV off (root mean square). Half of the valence offsets were within 0.38 eV, but 19 missed by over 1 eV, and the worst by 3.9 eV. Sorted afterwards, those with a face that is said to be made neutral by a partly filled plane, or with a warning of a field, did no better than predicting no change, and those with a gap of over 6 eV were about 1.2 eV off. The work and the dipole are unchecked. About a fifth of the library was added after this comparison: most of its magnets, ordered alloys and semimetals, every crystal of over 24 atoms, and those with Pr, Nd or a noble gas.", "properties": {"valence offset": {"bar": "missed, with a mean error in a change of 0.92 eV, against a bar of 0.35 and 1.76 for predicting no change", "least_change_taken_as_resolved": "0.95 eV"}, "conduction offset": {"bar": "missed, with a mean error in a change of 0.70 eV, against a bar of 0.35 and 1.42 for predicting no change", "least_change_taken_as_resolved": "0.95 eV"}}}, "warnings": ["Nothing tests how far the two crystals would react in time, or whether this interface could be grown. Other faces, endings or oxygen contents can give very different values."], "caution": "Some of these results are doubtful; see the notes after them.", "substrate": {"formula": "AlPO4", "space_group": "P3_121", "lattice_lengths_A": [4.892, 4.892, 10.883], "face": "(10-10)", "cells_in_the_ending": 1, "outer_planes_before_relaxing": "O, PO at 1.2 Å, AlO at 1.8 Å, O₂ at 2.4 Å", "on_the_relaxed_bare_face": "each element's outermost atom lies at a depth of 0.0 Å for O, 0.9 Å for P and 1.4 Å for Al", "hse06_gap_eV": 7.84, "r2scan_rvv10_gap_without_spin_orbit_coupling_eV": 6.56, "spin_orbit_coupling_included": false, "bare_ionisation_energy_eV": 10.09, "bare_electron_affinity_eV": 2.25}, "film": {"formula": "GeO2", "space_group": "P3_121", "lattice_lengths_A": [4.927, 4.927, 5.651], "face": "(10-10)", "cells_in_the_ending": 1, "outer_planes_before_relaxing": "O, Ge at 0.4 Å, O at 0.7 Å, O at 1.7 Å", "on_the_relaxed_bare_face": "each element's outermost atom lies at a depth of 0.0 Å for O and 1.4 Å for Ge", "note": "The lattice lengths are the unstrained crystal's, and the bare levels the strained film's.", "hse06_gap_eV": 5.43, "r2scan_rvv10_gap_without_spin_orbit_coupling_eV": 4.14, "spin_orbit_coupling_included": true, "bare_ionisation_energy_eV": null, "bare_electron_affinity_eV": null}, "fit": "2 cells of GeO₂(10-10) on 1 of AlPO₄(10-10), with [1-210] along [1-210], in 53.2 Å² and 180 atoms; the film is strained by −0.7% and −3.7% in the plane and +2.4% along its normal", "values": {"valence_offset_eV": -0.34, "conduction_offset_eV": -2.75, "work_of_separation_J_per_m2": null, "shortest_distance_across_A": 1.7, "interface_dipole_eV": null, "alignment": "staggered (type II), with the lower conduction edge in GeO₂ and the higher valence edge in AlPO₄"}, "standard_errors": {}, "definitions": {"valence_offset_eV": "The film's valence edge less the substrate's.", "conduction_offset_eV": "The film's conduction edge less the substrate's.", "work_of_separation_J_per_m2": "The energy to part the interface into two relaxed slabs, with the film still strained.", "shortest_distance_across_A": "The shortest distance between an atom of the substrate and one of the film.", "interface_dipole_eV": "How far joining raises the film's levels against the substrate's, from where a common vacuum level puts them."}, "search": ["AlPO₄ ends, before relaxing and in one cell of its face, in O, PO at 1.2 Å, AlO at 1.8 Å, O₂ at 2.4 Å", "GeO₂ ends, before relaxing and in one cell of its face, in O, Ge at 0.4 Å, O at 0.7 Å, O at 1.7 Å", "GeO₂ is chiral, and the search may have laid it in either hand"], "other_endings": null, "bonding": "shortest distance across 1.70 Å (O–Al, the film's atom first); contacts within 1.17 times their covalent radii and 0.7 Å of both atoms' shortest: O–Al 3.8 per nm² at 1.70–1.75 Å, Ge–O 3.8 per nm² at 1.79–1.84 Å", "structure": {"cell_A": [[4.892, 0.0, 0.0], [0.0, 10.883, 0.0], [0.0, 0.0, 57.6]], "symbols": "O O P Al O O O O Al P O O O O O O P Al Al P O O O O O O Al P O O O O O O P Al Al P O O O O O O Al P O O O O O O P Al Al P O O O O O O Al P O O O O O O P Al Al P O O O O O O Al P O O O O Al P O O O O Ge Ge O O O Ge O O O Ge Ge O O O Ge O O O Ge Ge O O O Ge O O O Ge Ge O O O Ge O O O Ge Ge O O O Ge O O O Ge Ge O O O Ge O O O Ge Ge O O O Ge O O O Ge Ge O O O Ge O O O Ge Ge O O O Ge O O O Ge Ge O O O Ge O", "substrate_atoms": 90, "positions_from_the_learned_potential_A": [[4.5, 2.46, 6.7], [2.45, 1.32, 7.74], [3.93, 1.81, 7.87], [1.43, 0.25, 8.54], [4.66, 0.5, 8.37], [3.94, 2.71, 9.17], [3.71, 8.45, 9.08], [1.91, 10.12, 9.8], [3.44, 2.73, 10.77], [2.85, 8.9, 10.16], [1.88, 7.85, 10.75], [1.77, 2.13, 10.94], [3.64, 9.49, 11.41], [3.63, 4.21, 11.59], [4.44, 1.39, 11.89], [4.46, 6.53, 11.99], [1.08, 1.71, 12.24], [1.15, 7.26, 12.17], [3.46, 10.72, 12.54], [3.58, 5.42, 12.54], [1.81, 0.49, 12.79], [2.15, 5.9, 12.73], [1.1, 2.86, 13.22], [1.08, 8.54, 13.38], [4.1, 4.93, 13.89], [4.2, 10.21, 14.03], [0.19, 3.63, 14.51], [0.19, 9.07, 14.51], [4.2, 7.92, 14.99], [4.1, 2.33, 15.13], [1.08, 9.58, 15.64], [1.15, 4.3, 15.79], [2.15, 1.3, 16.26], [1.99, 6.59, 16.27], [3.57, 1.81, 16.46], [3.57, 7.26, 16.47], [1.13, 0.0, 16.79], [1.13, 5.44, 16.8], [4.43, 0.67, 16.99], [4.6, 5.95, 17.01], [3.6, 2.96, 17.47], [3.53, 8.56, 17.62], [1.66, 4.93, 18.13], [1.75, 10.21, 18.27], [2.63, 3.63, 18.75], [2.64, 9.07, 18.75], [1.75, 7.92, 19.23], [1.66, 2.33, 19.37], [3.53, 9.58, 19.87], [3.6, 4.3, 20.02], [4.6, 1.3, 20.49], [4.43, 6.59, 20.51], [1.13, 1.81, 20.7], [1.13, 7.26, 20.7], [3.57, 0.0, 21.03], [3.57, 5.44, 21.03], [1.99, 0.67, 21.23], [2.15, 5.95, 21.24], [1.15, 2.96, 21.71], [1.08, 8.56, 21.86], [4.1, 4.93, 22.37], [4.2, 10.21, 22.5], [0.19, 3.63, 22.99], [0.19, 9.07, 22.99], [4.2, 7.92, 23.47], [4.1, 2.33, 23.6], [1.13, 9.48, 24.13], [1.19, 4.53, 24.04], [2.12, 1.26, 24.5], [2.74, 6.06, 25.13], [3.55, 1.65, 24.86], [3.92, 7.32, 25.12], [1.17, 10.86, 25.18], [1.43, 5.31, 25.32], [4.4, 0.43, 25.21], [0.39, 6.38, 25.62], [3.59, 2.54, 26.08], [3.62, 8.65, 26.29], [1.47, 4.26, 26.43], [2.05, 10.58, 26.67], [2.75, 3.46, 27.28], [2.61, 9.29, 27.26], [1.43, 8.35, 27.41], [3.23, 9.61, 28.67], [3.9, 4.78, 27.53], [4.15, 7.04, 28.59], [0.96, 7.31, 28.71], [3.45, 5.7, 28.64], [1.93, 5.88, 28.55], [3.8, 5.04, 29.98], [1.85, 8.94, 49.93], [2.06, 6.34, 50.9], [3.26, 6.55, 49.6], [1.2, 10.51, 50.04], [4.4, 5.28, 50.03], [3.98, 7.95, 48.96], [2.19, 0.05, 48.49], [2.74, 9.05, 48.22], [1.55, 7.92, 47.61], [3.71, 9.58, 46.82], [4.22, 6.83, 46.29], [1.0, 7.28, 46.11], [3.44, 10.86, 45.63], [1.77, 5.87, 45.42], [1.24, 8.59, 45.01], [4.06, 10.41, 44.07], [0.21, 9.06, 43.69], [4.06, 7.72, 43.31], [1.24, 9.54, 42.36], [1.77, 6.82, 41.96], [3.44, 7.26, 41.75], [0.99, 10.86, 41.25], [4.22, 5.87, 41.04], [3.68, 8.59, 40.64], [1.61, 10.41, 39.69], [2.66, 9.06, 39.32], [1.61, 7.72, 38.94], [3.69, 9.54, 37.99], [4.22, 6.82, 37.59], [0.99, 7.26, 37.38], [3.44, 10.86, 36.88], [1.77, 5.87, 36.67], [1.24, 8.59, 36.27], [4.12, 10.45, 35.34], [0.28, 9.12, 34.91], [4.11, 7.87, 34.3], [1.41, 9.57, 33.65], [1.91, 6.89, 32.78], [3.6, 7.34, 32.73], [1.15, 0.0, 32.53], [4.35, 5.79, 32.43], [3.83, 8.56, 31.47], [1.9, 10.66, 30.96], [2.62, 9.19, 30.36], [1.39, 8.02, 30.19], [1.85, 3.49, 49.93], [2.06, 0.9, 50.9], [3.26, 1.11, 49.6], [1.2, 5.06, 50.04], [4.4, 10.72, 50.03], [3.98, 2.51, 48.96], [2.19, 5.49, 48.49], [2.74, 3.61, 48.22], [1.55, 2.48, 47.61], [3.71, 4.14, 46.82], [4.22, 1.39, 46.29], [1.0, 1.84, 46.11], [3.44, 5.42, 45.63], [1.77, 0.43, 45.42], [1.24, 3.15, 45.01], [4.06, 4.97, 44.07], [0.21, 3.62, 43.69], [4.06, 2.28, 43.31], [1.24, 4.09, 42.36], [1.77, 1.38, 41.96], [3.44, 1.82, 41.75], [0.99, 5.42, 41.25], [4.22, 0.43, 41.04], [3.68, 3.15, 40.64], [1.61, 4.97, 39.69], [2.66, 3.62, 39.32], [1.61, 2.28, 38.94], [3.69, 4.09, 37.99], [4.22, 1.38, 37.59], [0.99, 1.82, 37.38], [3.44, 5.42, 36.88], [1.77, 0.43, 36.67], [1.24, 3.15, 36.27], [4.1, 5.02, 35.34], [0.28, 3.71, 34.94], [4.17, 2.39, 34.4], [1.46, 4.27, 33.81], [1.86, 1.47, 33.15], [3.56, 1.79, 32.9], [1.13, 5.36, 32.49], [4.34, 0.29, 32.43], [3.8, 2.83, 31.54], [1.39, 4.4, 31.06], [2.78, 3.62, 30.38], [2.44, 2.83, 28.88]], "relaxed_positions_A": [[4.5, 2.46, 6.7], [2.45, 1.32, 7.74], [3.93, 1.81, 7.87], [1.43, 0.25, 8.54], [4.66, 0.5, 8.37], [3.94, 2.71, 9.17], [3.71, 8.45, 9.08], [1.91, 10.12, 9.8], [3.44, 2.73, 10.77], [2.85, 8.9, 10.16], [1.88, 7.85, 10.75], [1.77, 2.13, 10.94], [3.64, 9.49, 11.41], [3.63, 4.21, 11.59], [4.44, 1.39, 11.89], [4.46, 6.53, 11.99], [1.08, 1.71, 12.24], [1.15, 7.26, 12.17], [3.46, 10.72, 12.54], [3.58, 5.42, 12.54], [1.81, 0.49, 12.79], [2.15, 5.9, 12.73], [1.1, 2.86, 13.22], [1.08, 8.54, 13.38], [4.1, 4.93, 13.89], [4.2, 10.21, 14.03], [0.19, 3.63, 14.51], [0.19, 9.07, 14.51], [4.2, 7.92, 14.99], [4.1, 2.33, 15.13], [1.08, 9.58, 15.64], [1.15, 4.3, 15.79], [2.15, 1.3, 16.26], [1.99, 6.59, 16.27], [3.57, 1.81, 16.46], [3.57, 7.26, 16.47], [1.13, 0.0, 16.79], [1.13, 5.44, 16.8], [4.43, 0.67, 16.99], [4.6, 5.95, 17.01], [3.6, 2.96, 17.47], [3.53, 8.56, 17.62], [1.66, 4.93, 18.13], [1.75, 10.21, 18.27], [2.63, 3.63, 18.75], [2.64, 9.07, 18.75], [1.75, 7.92, 19.23], [1.66, 2.33, 19.37], [3.53, 9.58, 19.87], [3.6, 4.3, 20.02], [4.6, 1.3, 20.49], [4.43, 6.59, 20.51], [1.13, 1.81, 20.7], [1.13, 7.26, 20.7], [3.57, 0.0, 21.03], [3.57, 5.44, 21.03], [1.99, 0.67, 21.23], [2.15, 5.95, 21.24], [1.15, 2.96, 21.71], [1.08, 8.56, 21.86], [4.1, 4.93, 22.37], [4.2, 10.21, 22.5], [0.19, 3.63, 22.99], [0.19, 9.07, 22.99], [4.2, 7.92, 23.47], [4.1, 2.33, 23.6], [1.13, 9.48, 24.13], [1.19, 4.53, 24.05], [2.11, 1.28, 24.51], [2.73, 6.08, 25.15], [3.55, 1.66, 24.86], [3.92, 7.32, 25.12], [1.16, 10.87, 25.18], [1.43, 5.31, 25.32], [4.39, 0.43, 25.22], [0.38, 6.38, 25.63], [3.6, 2.56, 26.08], [3.61, 8.66, 26.29], [1.47, 4.27, 26.44], [2.03, 10.58, 26.68], [2.76, 3.46, 27.28], [2.6, 9.28, 27.26], [1.43, 8.33, 27.42], [3.23, 9.61, 28.66], [3.9, 4.78, 27.53], [4.15, 7.04, 28.6], [0.96, 7.3, 28.71], [3.44, 5.7, 28.64], [1.93, 5.87, 28.56], [3.8, 5.05, 29.99], [1.85, 8.94, 49.9], [2.07, 6.35, 50.87], [3.27, 6.56, 49.58], [1.2, 10.51, 50.01], [4.4, 5.29, 50.0], [3.99, 7.96, 48.93], [2.2, 0.06, 48.46], [2.75, 9.06, 48.19], [1.56, 7.93, 47.58], [3.71, 9.59, 46.79], [4.23, 6.84, 46.27], [1.01, 7.29, 46.08], [3.45, 10.87, 45.6], [1.78, 5.87, 45.39], [1.25, 8.6, 44.99], [4.07, 10.42, 44.04], [0.22, 9.07, 43.66], [4.07, 7.73, 43.28], [1.25, 9.54, 42.34], [1.78, 6.82, 41.94], [3.45, 7.27, 41.72], [1.0, 10.87, 41.23], [4.23, 5.87, 41.02], [3.69, 8.6, 40.62], [1.62, 10.42, 39.67], [2.67, 9.07, 39.29], [1.62, 7.73, 38.91], [3.69, 9.54, 37.97], [4.23, 6.82, 37.57], [1.0, 7.27, 37.35], [3.45, 10.87, 36.86], [1.78, 5.87, 36.65], [1.25, 8.6, 36.24], [4.13, 10.46, 35.31], [0.28, 9.12, 34.88], [4.1, 7.88, 34.3], [1.41, 9.57, 33.62], [1.91, 6.89, 32.8], [3.59, 7.35, 32.72], [1.14, 0.01, 32.51], [4.34, 5.81, 32.42], [3.83, 8.57, 31.46], [1.88, 10.66, 30.94], [2.61, 9.19, 30.35], [1.39, 8.01, 30.19], [1.85, 3.5, 49.9], [2.07, 0.91, 50.87], [3.27, 1.12, 49.58], [1.2, 5.07, 50.01], [4.4, 10.73, 50.0], [3.99, 2.52, 48.93], [2.2, 5.5, 48.46], [2.75, 3.62, 48.19], [1.56, 2.49, 47.58], [3.71, 4.15, 46.79], [4.23, 1.4, 46.27], [1.01, 1.85, 46.08], [3.45, 5.43, 45.6], [1.78, 0.43, 45.39], [1.25, 3.16, 44.99], [4.07, 4.98, 44.04], [0.22, 3.63, 43.66], [4.07, 2.29, 43.28], [1.25, 4.1, 42.34], [1.78, 1.38, 41.94], [3.45, 1.83, 41.72], [1.0, 5.43, 41.23], [4.23, 0.43, 41.02], [3.69, 3.16, 40.62], [1.62, 4.98, 39.67], [2.67, 3.63, 39.29], [1.62, 2.29, 38.91], [3.69, 4.1, 37.97], [4.23, 1.38, 37.57], [1.0, 1.83, 37.35], [3.45, 5.43, 36.86], [1.78, 0.43, 36.65], [1.25, 3.16, 36.24], [4.11, 5.03, 35.31], [0.28, 3.71, 34.92], [4.16, 2.39, 34.4], [1.46, 4.26, 33.78], [1.85, 1.47, 33.14], [3.55, 1.8, 32.9], [1.13, 5.37, 32.47], [4.32, 0.3, 32.42], [3.8, 2.85, 31.54], [1.39, 4.4, 31.05], [2.78, 3.62, 30.38], [2.44, 2.83, 28.88]], "largest_force_eV_per_A": 0.041}, "notes_on_the_results": {"warnings": ["The joined cell has rearranged, moving an atom of O in GeO₂ by 1.6 Å, and another search could end elsewhere.", "Alone, the slab of AlPO₄ has rearranged, moving an atom of O by 1.8 Å. Its bare levels are that slab's, and the work is measured against it.", "Alone, the slab of GeO₂ has rearranged, moving an atom of O by 1.9 Å. Its bare levels are that slab's, and the work is measured against it.", "The method joins the film to the table's slab again only where under 0.5 J/m² of work is left, so this joined cell is the search's own, and may not be the lowest. A lower one would have a higher work, and could have another line-up and dipole.", "The comparison with measurements had each search's own bare slabs and joined cell, so it doesn't test a work that is found this way."], "why_null": "Values of bare_ionisation_energy_eV, bare_electron_affinity_eV, work_of_separation_J_per_m2, interface_dipole_eV and other_endings that aren't known to be sound are left out."}, "run_times": ["structure search with the learned potential PET-MAD and D3 (180 atoms): 1,111 s on 16 vCPUs (AMD EPYC).", "r²SCAN+rVV10 potentials and edges of a bulk crystal in our DFT code, 2 runs (9 to 18 atoms): 4 to 5 s each on 16 vCPUs (AMD EPYC).", "HSE06 band edges of a bulk crystal in our DFT code, 2 runs (9 to 18 atoms): 9 to 13 s each on 16 vCPUs (AMD EPYC).", "r²SCAN+rVV10 relaxation of a slab in our DFT code, 5 runs (90 to 180 atoms): 81 to 588 s each on 16 vCPUs (AMD EPYC).", "r²SCAN+rVV10 single point of a slab in our DFT code, 5 runs (90 to 180 atoms): 43 to 198 s each on 16 vCPUs (AMD EPYC, Intel Xeon).", "r²SCAN+rVV10 single point of the table's slab in our DFT code (90 atoms): 31 s on 16 vCPUs (AMD EPYC).", "HSE06 band edges of AlPO₄, at listed points and over the zone, in our DFT code (18 atoms): 22 s on 16 vCPUs (AMD EPYC).", "HSE06 band edges of GeO₂, at listed points and over the zone, in our DFT code (9 atoms): 12 s on 16 vCPUs (Intel Xeon)."]}